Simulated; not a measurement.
{"series": "Adsorption of the methylaluminium chlorides on Ge(111), with one Cl on each top Ge atom", "what_changes": "the number of Cl", "about": "These values are gathered from the members' own records, and the series may have further members that aren't given here. A pair of members is compared in the methods that have both. The methods disagree on it if two put it in opposite orders, each by more than any stated margin, and it's otherwise too close to tell if one is within that margin. Signs are counted likewise. A percentage is null where the mean size is within the margin. Agreement between methods doesn't show that they're right.", "quantities": [{"quantity": "adsorption energy, in eV", "methods_and_checks": ["Plane-wave PAW DFT, with one adsorbate in a periodic slab's cell. A learned potential proposed the poses, r²SCAN+rVV10 relaxed the best, and the other functionals took its lowest structure, which they relaxed again on metals and left as it was elsewhere, so another form may be lower in them. Each value is for the lowest structure found in which the adsorbate stays whole, counted from the clean slab and the free adsorbate, and is negative for binding. A member that reacted in every start, or in effect in its lowest structure, is missing. Reactions weren't searched for and no barrier was calculated, so a member with no remark on a lower product may be only metastable too. Members can also differ in their cell, as each one's coverage shows, and unlike surfaces in their slab's thickness and in how fully they're ended."], "members": [{"member": "AlMe3", "note": "0.8 per nm²; no bond to the surface; counted from the monomer, though its vapour can be largely dimers; its class is unchecked against measurements", "r²SCAN+rVV10": -0.37, "rev-vdW-DF2": -0.33, "RPBE-D3": -0.34, "HSE06-D3": -0.41, "ωB97M-V": -0.4}, {"member": "AlMe2Cl", "note": "0.8 per nm²; no bond to the surface; counted from the monomer, though its vapour can be largely dimers; its class is unchecked against measurements", "r²SCAN+rVV10": -0.38, "rev-vdW-DF2": -0.34, "RPBE-D3": -0.33, "HSE06-D3": -0.42, "ωB97M-V": -0.41}, {"member": "AlCl3", "note": "0.8 per nm²; Al partly bonded to the surface's Cl at 2.68 Å; counted from the monomer, though its vapour can be largely dimers; its class is unchecked against measurements", "r²SCAN+rVV10": -0.37, "rev-vdW-DF2": -0.32, "RPBE-D3": -0.26, "HSE06-D3": -0.44, "ωB97M-V": -0.37}], "agreement": {"margin": 0.05, "all methods": {"on_each_member's_sign": {"agree": 3, "disagree": 0}, "on_each_pair's_order": {"agree": 0, "disagree": 0, "too_close_to_tell": 3}}, "rev-vdW-DF2 against r²SCAN+rVV10": {"on_each_member's_sign": {"agree": 3, "disagree": 0}, "on_each_pair's_order": {"agree": 0, "disagree": 0, "too_close_to_tell": 3}, "mean_difference": 0.0433, "mean_absolute_difference_as_percent_of_the_mean_size": 11.6, "mean_absolute_difference_in_changes_between_members_as_percent_of_their_mean_size": null}, "RPBE-D3 against r²SCAN+rVV10": {"on_each_member's_sign": {"agree": 3, "disagree": 0}, "on_each_pair's_order": {"agree": 0, "disagree": 0, "too_close_to_tell": 3}, "mean_difference": 0.0633, "mean_absolute_difference_as_percent_of_the_mean_size": 17.0, "mean_absolute_difference_in_changes_between_members_as_percent_of_their_mean_size": null}, "HSE06-D3 against r²SCAN+rVV10": {"on_each_member's_sign": {"agree": 3, "disagree": 0}, "on_each_pair's_order": {"agree": 0, "disagree": 0, "too_close_to_tell": 3}, "mean_difference": -0.05, "mean_absolute_difference_as_percent_of_the_mean_size": 13.4, "mean_absolute_difference_in_changes_between_members_as_percent_of_their_mean_size": null}, "ωB97M-V against r²SCAN+rVV10": {"on_each_member's_sign": {"agree": 3, "disagree": 0}, "on_each_pair's_order": {"agree": 0, "disagree": 0, "too_close_to_tell": 3}, "mean_difference": -0.02, "mean_absolute_difference_as_percent_of_the_mean_size": 5.4, "mean_absolute_difference_in_changes_between_members_as_percent_of_their_mean_size": null}}}]}